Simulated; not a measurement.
{"film": "amorphous In–Zn oxide (In:Zn = 2:1)", "defect": "one added Cl", "series": "Added Cl atoms in amorphous In–Zn oxide (In:Zn = 2:1), from site to site", "method": "Plane-wave PAW DFT in our DFT code, at the one k-point (¼, ¼, ¼) and at the film's own fixed lattice. r²SCAN found the structures, with the middle of a smooth cutoff at 330 eV in the searches and then at 540 eV. HSE06, DD-PBE0 and HISS are single points at those structures, at 510 eV. DD-PBE0 has 1/ε∞ = 0.246 of exact exchange, by the film's calculated ε∞, and HISS is a double range-separated hybrid. An even number of electrons was relaxed without spin, and then tested for a lower magnetic state in r²SCAN, but not in the hybrids. \"HSE06, relaxed\" is no single point, but has each structure converged again in HSE06. At each charge DFT relaxed starting structures about the site. Where a first round of those gave a form of the wanted sort, with an even number of electrons, a learned potential proposed more. The lowest form of that sort was taken, which needn't be the lowest in the cell. Where hops were searched, it then settled, step by step, into any lower minimum that it reaches with its charge kept, either over less than 0.2 eV or, if that minimum is no hop away, by a way no higher than its lowest hop. The film wasn't annealed about it. Only the ion Cl⁻ was searched, between the film's atoms or in the place of an O that it pushes out. The first starts lay within about 3.5 Å of the chosen O, and were followed wherever they relaxed to. A hop moves the defect by over 1.5 Å, or changes which anions are bonded to each other. It keeps its charge all the way, and in r²SCAN has a barrier back of at least 0.15 eV. Ways on which the charge leaves for a band weren't aimed at, and don't count. A move of under 2.5 Å counts only if the ion both loses a metal and gains one. Changing places with an O was hardly searched. A hop may only cross the void that it's in, and leaving that can take several times as much, so the lowest doesn't show how mobile it is. A hop's barrier is r²SCAN's highest saddle over the start, with no zero-point energy or correction for images. Where it has several, those within 0.1 eV of that one were tested too, and some lower ones, as where its prefactor is large. Its rate adds the waiting time over any of them that lengthens the wait by a quarter or more in some method. An untested one may still be the slowest. A rate is along that one way, and counts no time in any minimum but the start. A hop's end may fall further. A single hop may be undone, so these aren't the activation energies of diffusion. Climbing-image nudged elastic bands (NEBs) ran towards the likeliest neighbouring minima. A saddle was sought at each hump, and any that converged was relaxed down both sides, until saddles, or NEBs with no hump, joined the two ends, or a few rounds had run. The lowest hops found are given, with each sort of end in turn. Rates are from harmonic transition-state theory with quantum modes and no thermal expansion, times Skodje and Truhlar's tunnelling factor for a parabolic barrier. A prefactor is one saddle's rate divided by exp(−barrier/kT), so it includes the zero-point energy, which the barrier leaves out. Every method's rate has r²SCAN's prefactor, in which any other mode within 15 cm⁻¹ of zero counts as 15. The modes are the whole cell's, at the lower cutoff. Structures and charges are r²SCAN's. A way that was still unjoined after a few rounds of NEBs was dropped, unless those put it under every joined hop, in which case more were run. In, Ga and Zn count as bonded to O, F or N within 2.65, 2.35 and 2.5 Å, and to Cl within 0.35 more. Two anions are bonded within 2.1 Å, or 2.3 with Cl. A metal's count of O leaves out an added O₂. Its bond to O is broken or made if it passes that length by 0.15 Å on both sides.", "film's_making": "The film is modelled by 8 cubic, periodic and stoichiometric cells of 168 atoms, with no surface and no hydrogen of their own. A learned potential cooled each from a melt, at 30 K/ps from 1,900 to 700 K, at no pressure. Most compositions were cooled more slowly, but those like this one then tend to crystallise. r²SCAN relaxed the cells to zero pressure, though a cube keeps a shear stress of about 1 GPa, and aged them: it put a vacancy (neutral, and +2) or a proton at each O, or a hydride beside each metal atom, relaxed, undid that and relaxed again, and kept any form that was over 0.04 eV lower with no O–O or metal–metal bond. A wider search can still find lower ones. A sputtered or ALD film isn't made so, and its structure may differ.", "known_errors": "At 14 sites of seven such defects in two compositions, r²SCAN's search was repeated with about twice the starts and paths. Two, of F and Cl in an O's place, found lower starts and hadn't ended. Of the others' 14 lowest barriers, eight stayed within 0.05 eV, and six fell, by 3 to 23%, so a lower hop is often missed. Converged again in cells four times as large, in r²SCAN at the lower cutoff, 13 barriers moved by 0.06 eV (root mean square; 4% of their mean), and one of them by about 20%. Another, which moves 26 atoms, didn't converge there. At the same structures, 94 r²SCAN barriers, none of them O₂'s, differed in VASP by 0.05 eV (root mean square; 4% of their mean), and the oxide ion's by 9%. Against the RPA at the same structures, 131 barriers of F, Cl, N₂ and the oxide ion differed by 8% in r²SCAN, 4% in HSE06, 5% in DD-PBE0 and 14% in HISS (root mean squares, over their mean of 1.3 eV). These defects' prefactors weren't tested, and nor was the harmonic approximation.", "lab_check": "We know of no measured barrier or rate that is surely this defect's, so these values are unchecked.", "cell": {"atoms": "In48 Zn24 O96", "side_Å": 13.02, "film's_density_g/cm³": 6.48}, "site": "cell 4, site 82, an O that was chosen at random, apart from its cell's others", "charges": [{"charge": "−1", "start": {"it_is": "a chloride ion", "its_anions": [{"atom": "Cl", "its_metals_(and_how_many_O_each_has)": "In at 2.60 Å (5 O), In at 2.81 Å (5 O), In at 2.86 Å (5 O), In at 2.86 Å (4 O)", "Bader_charge_e": -0.7}]}, "search": "21 relaxations at neighbouring places, 34 NEBs and 18 saddles, some of which may be the same", "hops": [{"hop": "Cl moves to another place", "its_move_Å": 5.5, "its_metals": {"kept": "none", "lost": "In4", "gained": "Zn3"}, "saddles_on_the_way": 3, "film's_change": {"furthest_move": "Cl by 5.50 Å", "move_over_0.5_Å": "1 Cl, 1 Zn and 5 O", "bonds_broken": "1 In–O and 2 Zn–O", "bonds_made": "2 Zn–O"}, "saddle": {"its_unstable_mode_moves_most": "Cl", "its_anions": [{"atom": "Cl", "its_metals_(and_how_many_O_each_has)": "In at 2.43 Å (4 O), In at 2.65 Å (5 O), In at 2.69 Å (4 O)", "Bader_charge_e": -0.67}], "atoms_within_3.5_Å_of_the_moving_Cl_xyz": "Cl 0.00 0.00 0.00; In -2.26 -0.59 0.69; In 1.20 2.28 0.63; In 2.40 -1.16 0.36; O 2.58 0.86 -0.19; O -2.60 1.08 -0.53; O 1.02 -2.68 0.22; Zn -2.15 0.13 -2.20; O 0.19 3.04 -1.02; O -2.05 0.35 2.51; In -0.22 -2.94 -1.42; O -1.26 -1.50 -2.66; O 1.65 1.30 2.58; O -2.23 -2.53 -0.10; In -0.30 1.15 3.26", "imaginary_wavenumber_cm⁻¹": 46}, "end": {"it_is": "a chloride ion", "its_anions": [{"atom": "Cl", "its_metals_(and_how_many_O_each_has)": "Zn at 2.31 Å (4 O), Zn at 2.34 Å (4 O), Zn at 2.73 Å (4 O)", "Bader_charge_e": -0.66}]}, "end_over_the_start_eV": {"r²SCAN": 1.06, "HSE06": 0.99, "DD-PBE0": 0.99, "HISS": 0.84, "HSE06, relaxed": 0.97}, "barrier's_range_across_methods": {"eV": 0.15, "percent_of_their_mean": 7}, "zero-point_change_eV": 0.04, "other_saddles_that_slow_it": [{"over_r²SCAN's_highest_eV": {"r²SCAN": -0.02, "HSE06": 0.1, "DD-PBE0": 0.1, "HISS": 0.27}, "imaginary_wavenumber_cm⁻¹": 59, "zero-point_change_eV": -0.02, "prefactor_THz": {"100 °C": 53.0, "250 °C": 54.0, "400 °C": 54.0}}], "rates": {"100 °C": {"prefactor_THz": 1.1, "log10_of_the_rate_per_second": {"r²SCAN": -18.9, "HSE06": -18.0, "DD-PBE0": -18.0, "HISS": -18.7, "HSE06, relaxed": -17.9}, "range_in_decades": 1.0}, "250 °C": {"prefactor_THz": 1.3, "log10_of_the_rate_per_second": {"r²SCAN": -9.9, "HSE06": -9.3, "DD-PBE0": -9.3, "HISS": -9.5, "HSE06, relaxed": -9.2}, "range_in_decades": 0.7}, "400 °C": {"prefactor_THz": 1.4, "log10_of_the_rate_per_second": {"r²SCAN": -5.0, "HSE06": -4.5, "DD-PBE0": -4.5, "HISS": -4.4, "HSE06, relaxed": -4.4}, "range_in_decades": 0.6}}, "notes": ["Its rates count the other saddle given too, while the barrier and the prefactor beside them are those of r²SCAN's highest alone. A height over it is from single points at both saddles, as the search left them, with spin tested only at a narrow gap. Relaxed HSE06 takes HSE06's."]}, {"hop": "Cl moves to another place", "its_move_Å": 2.24, "its_metals": {"kept": "In", "lost": "In3", "gained": "In2"}, "saddles_on_the_way": 1, "film's_change": {"furthest_move": "O by 2.68 Å", "move_over_0.5_Å": "3 O, 1 Cl and 1 In", "bonds_broken": "3 In–O and 1 Zn–O", "bonds_made": "2 In–O and 1 Zn–O"}, "saddle": {"its_unstable_mode_moves_most": "O", "its_anions": [{"atom": "Cl", "its_metals_(and_how_many_O_each_has)": "In at 2.55 Å (4 O), In at 2.62 Å (5 O), In at 2.76 Å (5 O)", "Bader_charge_e": -0.66}], "moving_O's_metals": "In at 2.03 Å (5 O), In at 2.04 Å (5 O), In at 2.11 Å (6 O)", "atoms_within_3.5_Å_of_the_moving_O_xyz": "O 0.00 0.00 0.00; In 0.25 0.47 1.96; In -1.10 -1.47 -0.88; In 1.29 1.50 -0.75; O -0.07 2.40 0.81; O 2.23 0.67 1.29; O -1.44 0.00 -2.27; Cl -1.03 -1.96 1.68; O 1.79 -0.11 -2.24; O 0.77 -2.61 -1.31; In -2.12 2.45 0.45; In 2.61 -1.75 -1.10; Zn 0.10 -0.35 -3.45; O 0.42 2.55 -2.32", "imaginary_wavenumber_cm⁻¹": 92}, "end": {"it_is": "a chloride ion", "its_anions": [{"atom": "Cl", "its_metals_(and_how_many_O_each_has)": "In at 2.49 Å (4 O), In at 2.53 Å (4 O), In at 2.54 Å (5 O)", "Bader_charge_e": -0.61}]}, "end_over_the_start_eV": {"r²SCAN": 2.19, "HSE06": 2.15, "DD-PBE0": 2.16, "HISS": 2.12}, "barrier_eV": {"r²SCAN": 2.67, "HSE06": 2.67, "DD-PBE0": 2.67, "HISS": 2.73, "HSE06, relaxed": 2.66}, "barrier's_range_across_methods": {"eV": 0.07, "percent_of_their_mean": 3}, "zero-point_change_eV": 0.01, "rates": {"100 °C": {"prefactor_THz": 2.9, "log10_of_the_rate_per_second": {"r²SCAN": -23.6, "HSE06": -23.6, "DD-PBE0": -23.6, "HISS": -24.4, "HSE06, relaxed": -23.4}, "range_in_decades": 0.9}, "250 °C": {"prefactor_THz": 3.2, "log10_of_the_rate_per_second": {"r²SCAN": -13.2, "HSE06": -13.2, "DD-PBE0": -13.2, "HISS": -13.8, "HSE06, relaxed": -13.1}, "range_in_decades": 0.7}, "400 °C": {"prefactor_THz": 3.4, "log10_of_the_rate_per_second": {"r²SCAN": -7.4, "HSE06": -7.4, "DD-PBE0": -7.5, "HISS": -7.9, "HSE06, relaxed": -7.4}, "range_in_decades": 0.5}}}], "barriers_of_the_other_hops_that_were_found,_in_r²SCAN_at_the_lower_cutoff_eV": [2.67, 2.97]}], "note_on_the_runs": "A run of rough relaxations has up to four, with the time of all and the steps of the longest.", "run_times": ["rough r²SCAN relaxations of a search, in our DFT code, 6 runs (169 atoms): 315 to 1,437 s each on 4 vCPUs (AMD EPYC 9755, Intel Xeon).", "rough r²SCAN bands, with their saddles and descents, in our DFT code, 34 runs (169 atoms): 501 to 3,693 s each on 4 vCPUs (AMD EPYC, AMD EPYC 9755, Intel Xeon).", "r²SCAN saddle search and single point, in our DFT code, 2 runs (169 atoms): 485 to 580 s each on 8 vCPUs (Intel Xeon).", "single points in HSE06, DD-PBE0, HISS, with the search for lower states, in our DFT code, 4 runs (169 atoms): 38 to 60 s each on one H100.", "HSE06 saddle search and single point, in our DFT code, 2 runs (169 atoms): 30 to 37 s each on one H100.", "r²SCAN relaxation and single point, in our DFT code, 2 runs (169 atoms): 247 to 452 s each on 8 vCPUs (AMD EPYC, Intel Xeon).", "HSE06 relaxation and single point, in our DFT code, 2 runs (169 atoms): 24 s each on one H100.", "the whole cell's rough r²SCAN force constants, by finite differences, in our DFT code, 4 runs (169 atoms): 188 to 232 s each on one H100.", "single points in r²SCAN, HSE06, DD-PBE0, HISS, with the search for lower states, in our DFT code, 2 runs (169 atoms): 47 to 48 s each on one H100."]}